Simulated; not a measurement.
{"series": "The ideal strength of fluorite-type crystals in tension along [2 2 1]", "what_changes": "the crystal", "about": "These values are gathered from the members' own records, and the series may have further members that aren't given here. A pair of members is compared in the methods that have both. The methods disagree on it if two put it in opposite orders, each by more than any stated margin, and it's otherwise too close to tell if one is within that margin. Signs are counted likewise. A percentage is null where the mean size is within the margin. Agreement between methods doesn't show that they're right.", "quantities": [{"quantity": "the peak stress, in GPa", "methods_and_checks": ["The ideal strength is the first peak of the true stress against the engineering strain, along a path that keeps the cell's periodicity and the symmetry that the load leaves. It is an upper bound for a crystal with no defects, and real ones usually fail far below it. Each functional followed its own path in VASP 6.6.1 (a patched build). On the cases calculated so far, the main method missed its check against published measurements, most of them taken from abstracts or at second hand: the limit in tension should be at least the strength of the best whiskers, nanowires and sheets, and was 2.4 times that at the median of 31 axes. But it was over 10% below in 5, mostly fcc metals along [1 1 0], whose measurements are themselves doubtful. Over all, the order was right in 84% of the pairs whose measurements differ by over 30%."], "members": [{"member": "fluorite-type CoSi2", "note": "In RPBE the structure changes abruptly, or the stress dips, just past 7.5% strain and 10.9 GPa, so its highest stress may be another form's. The functionals peak at very different strains, so they may not fail in the same way.", "PBEsol": 31.4}, {"member": "fluorite-type PtAl2", "note": "In r²SCAN the path becomes unstable at about 11.5% strain and 12.6 GPa, which is 63% of its highest stress, by a soft phonon at q = (0.5, -0.5, 0.5). Beyond that the crystal would leave this path. It may fail there, or turn into a less symmetric form that carries more, which wasn't followed.", "r2SCAN": 20.0, "PBEsol": 18.9, "RPBE": 16.6}]}, {"quantity": "the strain at the peak, in per cent", "methods_and_checks": ["The ideal strength is the first peak of the true stress against the engineering strain, along a path that keeps the cell's periodicity and the symmetry that the load leaves. It is an upper bound for a crystal with no defects, and real ones usually fail far below it. Each functional followed its own path in VASP 6.6.1 (a patched build). On the cases calculated so far, the main method missed its check against published measurements, most of them taken from abstracts or at second hand: the limit in tension should be at least the strength of the best whiskers, nanowires and sheets, and was 2.4 times that at the median of 31 axes. But it was over 10% below in 5, mostly fcc metals along [1 1 0], whose measurements are themselves doubtful. Over all, the order was right in 84% of the pairs whose measurements differ by over 30%."], "members": [{"member": "fluorite-type CoSi2", "note": "In RPBE the structure changes abruptly, or the stress dips, just past 7.5% strain and 10.9 GPa, so its highest stress may be another form's. The functionals peak at very different strains, so they may not fail in the same way.", "PBEsol": 25.0}, {"member": "fluorite-type PtAl2", "note": "In r²SCAN the path becomes unstable at about 11.5% strain and 12.6 GPa, which is 63% of its highest stress, by a soft phonon at q = (0.5, -0.5, 0.5). Beyond that the crystal would leave this path. It may fail there, or turn into a less symmetric form that carries more, which wasn't followed.", "r2SCAN": 30.0, "PBEsol": 30.0}]}]}